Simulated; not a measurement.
{"material": "Fm-3m TiC(100) on C2/m ZnV₂O₆(201)", "family": "metals on semiconductors and insulators", "design": {"substrate": "ZnV2O6", "film": "TiC", "fit": 1}, "method": "One abrupt interface between two stoichiometric slabs in vacuum, at 0 K, with the film strained to the substrate. Indices are on the axes of each space group's standard setting. Each crystal was relaxed beforehand in r²SCAN+rVV10 in VASP. The learned potential PET-MAD ranked its faces and endings, and with D3 chose the arrangement, and but for magnetic metals and some other magnets set the film's thinning and inner displacements and each slab's far face, which DFT holds as they are. r²SCAN+rVV10 in our DFT code (PAW, 480 eV, dipole correction) relaxed up to 6 Å on each side of the interface, and the same atoms of each slab alone, for up to three pairs of endings. The values are those of the pair with the highest work of separation less the cost of its two cuts, which is the potential's less what the bare slabs gain in DFT. Band edges are those of the unstrained bulk crystals in HSE06, plus any spin–orbit shift from r²SCAN in VASP, lined up by the atoms' potentials in each slab's middle, and followed to the interface along any field there.", "check_against_measurements": {"summary": "The barriers were compared with published measurements on 249 pairs, whatever face was measured and with a pair's two barriers related by its measured gap, and were 0.45 eV off for electrons and 0.53 for holes (root mean square), with the largest misses on wide gaps. Their differences between two substrates under one metal beat predicting none, though for electrons only narrowly without the gaps of over 5 eV, but those between two metals on one substrate didn't: they were 0.44 eV off against 0.38, though 70% of those measured at 0.2 eV or more had the right sign. The works were compared with those of 62 pairs, mostly from liquid drops on ceramics or glass and then raised by 28% (the median by which the solid metals' calculated surface energies exceed their liquids' measured surface tensions), and were 0.76 J/m² too high on average, most of all on nitrides, SiC and diamond, and their differences were worse than predicting none (1.04 against 0.54 J/m²). The dipole is unchecked. Where two metals' barriers were calculated to differ by 0.65 eV or more, the measured difference was typically a third of that, so a ranking of metals is the calculation's, and may not hold in real contacts. The 25 electron barriers that were calculated at 0.6 eV or less, with 1.5 eV or more for holes, were 0.5 eV too low on average. About a fifth of the library was added after this comparison: most of its magnets, ordered alloys and semimetals, every crystal of over 24 atoms, and those with Pr, Nd or a noble gas. Eleven electron barriers with those metals, seven of them Cr's, were then 0.77 eV off, or 0.43 without Cr on BN, which was 2.2 eV too low. Three more were stopped unfinished.", "properties": {"electron barrier": {"bar": "missed, with an error in a change of substrate of 0.63 eV, against a bar of 0.40 and 1.31 for predicting no change", "least_change_taken_as_resolved": "0.65 eV"}, "hole barrier": {"bar": "missed, with an error in a change of substrate of 0.80 eV, against a bar of 0.40 and 1.71 for predicting no change", "least_change_taken_as_resolved": "0.8 eV"}}, "failed": {"a barrier's change between two metals on one substrate": "an error of 0.44 eV, against a bar of 0.40 and 0.38 for predicting no change", "work of separation": "an error in a change of 1.04 J/m², against a bar of 0.45 and 0.54 for predicting no change"}}, "warnings": ["Nothing tests how far the two crystals would react in time, or whether this interface could be grown. Other faces, endings or oxygen contents can give very different values."], "caution": "Some of these results are doubtful; see the notes after them.", "substrate": {"formula": "ZnV2O6", "space_group": "C2/m", "lattice_lengths_A": [9.21, 3.495, 6.505], "face": "(201)", "cells_in_the_ending": 1, "outer_planes_before_relaxing": "O, O at 1.0 Å, ZnV₂O at 1.7 Å, O at 1.9 Å", "on_the_relaxed_bare_face": "each element's outermost atom lies at a depth of 0.0 Å for O, 1.5 Å for V and 2.1 Å for Zn", "hse06_gap_eV": 3.58, "r2scan_rvv10_gap_without_spin_orbit_coupling_eV": 2.41, "spin_orbit_coupling_included": true, "bare_ionisation_energy_eV": 9.23, "bare_electron_affinity_eV": 5.65}, "film": {"formula": "TiC", "space_group": "Fm-3m", "lattice_lengths_A": [4.326, 4.326, 4.326], "face": "(100)", "cells_in_the_ending": 1, "outer_planes_before_relaxing": "TiC, TiC at 2.2 Å", "on_the_relaxed_bare_face": "each element's outermost atom lies at a depth of 0.0 Å for C and 0.1 Å for Ti", "note": "The lattice lengths are the unstrained crystal's, and the bare levels the strained film's.", "bare_work_function_eV": 4.58}, "fit": "7 cells of TiC(100) on 2 of ZnV₂O₆(201), with [01-3] along [010], in 65.1 Å² and 210 atoms; the film is strained by +2.8% and −3.3% in the plane and +0.4% along its normal", "values": {"electron_barrier_eV": 0.46, "hole_barrier_eV": 3.12, "work_of_separation_J_per_m2": 0.58, "shortest_distance_across_A": 1.98, "interface_dipole_eV": -1.53}, "standard_errors": {"electron_barrier_eV": 0.2, "hole_barrier_eV": 0.2, "interface_dipole_eV": 0.2}, "definitions": {"electron_barrier_eV": "The substrate's conduction edge less the Fermi level.", "hole_barrier_eV": "The Fermi level less the substrate's valence edge.", "work_of_separation_J_per_m2": "The energy to part the interface into two relaxed slabs, with the film still strained.", "shortest_distance_across_A": "The shortest distance between an atom of the substrate and one of the film.", "interface_dipole_eV": "How far joining raises the film's levels against the substrate's, from where a common vacuum level puts them.", "standard_errors": "Rough allowances for tied endings, a field in a slab, charge in r²SCAN's bands or a semimetal's gap on the k-mesh. They aren't statistical, and leave out the method's own error."}, "search": ["the learned potential PET-MAD, with D3's dispersion, relaxed 32 placings, and has a work of separation of 0.80 J/m² for this one", "ZnV₂O₆ ends, before relaxing and in one cell of its face, in O, O at 1.0 Å, ZnV₂O at 1.7 Å, O at 1.9 Å", "TiC ends, before relaxing and in one cell of its face, in TiC, TiC at 2.2 Å"], "other_endings": [], "bonding": "shortest distance across 1.98 Å (Ti–O, the film's atom first); contacts within 1.17 times their covalent radii and 0.7 Å of both atoms' shortest: Ti–O 4.6 per nm² at 1.98–2.47 Å, Ti–V 1.5 per nm² at 3.64 Å", "structure": {"cell_A": [[-6.991, 0.0, 0.0], [-1.748, -9.317, 0.0], [0.0, 0.0, 48.0]], "symbols": "O O O V Zn V O O O O O O V Zn V O O O O O O V Zn V O O O O O O V Zn V O O O O O O V Zn V O O O O O O V Zn V O O O O O O V Zn V O O O O O O V Zn V O O O O O O V Zn V O O O O O O V Zn V O O O O O O V Zn V O O O O O O V Zn V O O O O O O V Zn V O O O O O O V Zn V O O O Ti C Ti C Ti C Ti C Ti C Ti C Ti C Ti C Ti C Ti C Ti C Ti C Ti C Ti C Ti C Ti C Ti C Ti C Ti C Ti C Ti C Ti C Ti C Ti C Ti C Ti C Ti C Ti C Ti C Ti C Ti C Ti C Ti C Ti C Ti C Ti C Ti C Ti C Ti C Ti C Ti C Ti C", "substrate_atoms": 126, "positions_from_the_learned_potential_A": [[-3.5, -3.85, 7.09], [-3.49, -8.57, 8.37], [-3.49, -1.28, 8.64], [-3.5, -3.48, 8.61], [-3.49, -6.87, 9.24], [-5.24, -0.8, 9.04], [-5.24, -2.87, 8.91], [-3.5, -5.0, 9.46], [-5.24, -7.27, 10.25], [-5.24, -0.56, 10.68], [-3.5, -2.84, 11.28], [-5.24, -4.88, 11.74], [-5.24, -6.97, 11.91], [-3.49, -1.01, 11.93], [-3.5, -4.33, 11.99], [-3.5, -6.48, 12.1], [-5.24, -8.49, 12.63], [-5.24, -1.49, 13.18], [-3.5, -4.05, 13.63], [-5.24, -6.37, 14.19], [-3.5, -8.41, 14.72], [-5.24, -1.19, 14.82], [-5.24, -4.53, 14.89], [-5.24, -7.88, 14.95], [-3.5, -0.66, 15.05], [-5.24, -2.7, 15.58], [-3.5, -5.02, 16.14], [-5.24, -7.57, 16.6], [-5.24, -0.57, 17.16], [-3.5, -2.61, 17.69], [-3.5, -4.71, 17.78], [-3.5, -8.06, 17.85], [-5.24, -2.09, 17.92], [-5.24, -4.19, 18.01], [-3.5, -6.22, 18.54], [-5.24, -8.54, 19.1], [-5.24, -1.78, 19.56], [-3.5, -4.1, 20.12], [-5.24, -6.14, 20.65], [-5.24, -8.24, 20.75], [-3.5, -2.27, 20.81], [-3.5, -5.61, 20.88], [-3.5, -7.71, 20.98], [-3.5, -0.43, 21.51], [-5.24, -2.75, 22.07], [-3.51, -5.32, 22.55], [-5.25, -7.64, 23.09], [-5.24, -0.32, 23.58], [-5.25, -2.44, 23.7], [-5.26, -5.79, 23.76], [-5.24, -9.16, 23.77], [-3.48, -1.96, 23.92], [-5.29, -3.95, 24.44], [-3.78, -6.42, 25.13], [-5.23, -8.92, 25.49], [-5.26, -1.76, 25.92], [-3.51, -4.02, 26.35], [-3.56, -6.08, 26.71], [-3.47, -9.23, 26.44], [-5.15, -3.3, 26.65], [-5.24, -5.58, 27.47], [-3.47, -7.59, 27.51], [-4.82, -2.79, 28.17], [-6.99, -3.85, 7.09], [-6.99, -8.57, 8.37], [-6.99, -1.28, 8.64], [-6.99, -3.48, 8.61], [-6.99, -6.87, 9.24], [-1.74, -0.8, 9.04], [-1.75, -2.87, 8.91], [-6.99, -5.0, 9.46], [-1.74, -7.27, 10.25], [-1.74, -0.56, 10.68], [-6.99, -2.84, 11.28], [-1.75, -4.88, 11.74], [-1.75, -6.97, 11.91], [-6.98, -1.01, 11.93], [-6.99, -4.33, 11.99], [-6.99, -6.48, 12.1], [-1.75, -8.49, 12.63], [-1.75, -1.49, 13.18], [-6.99, -4.05, 13.63], [-1.75, -6.37, 14.19], [-6.99, -8.41, 14.72], [-1.75, -1.19, 14.82], [-1.75, -4.53, 14.89], [-1.75, -7.88, 14.95], [-6.99, -0.66, 15.05], [-1.75, -2.7, 15.58], [-6.99, -5.02, 16.14], [-1.75, -7.57, 16.6], [-1.75, -0.57, 17.16], [-6.99, -2.61, 17.69], [-6.99, -4.71, 17.78], [-6.99, -8.06, 17.85], [-1.75, -2.09, 17.92], [-1.75, -4.19, 18.01], [-6.99, -6.22, 18.54], [-1.75, -8.54, 19.1], [-1.75, -1.78, 19.56], [-6.99, -4.1, 20.12], [-1.75, -6.14, 20.65], [-1.75, -8.24, 20.75], [-6.99, -2.27, 20.81], [-6.99, -5.61, 20.88], [-6.99, -7.71, 20.98], [-6.99, -0.43, 21.51], [-1.75, -2.75, 22.07], [-6.98, -5.35, 22.55], [-1.75, -7.58, 23.17], [-1.74, -0.33, 23.61], [-1.74, -2.43, 23.68], [-1.77, -5.68, 23.56], [-1.74, -9.13, 23.79], [-7.0, -1.92, 23.9], [-1.67, -3.97, 24.47], [-6.68, -6.45, 25.3], [-1.73, -8.88, 25.5], [-1.71, -1.84, 26.14], [-6.89, -3.98, 26.61], [-6.94, -6.09, 26.87], [-6.97, -9.19, 26.47], [-1.71, -3.48, 26.6], [-1.75, -5.66, 26.86], [-7.04, -7.66, 27.69], [-1.79, -3.42, 28.22], [-5.09, -7.24, 40.81], [-2.97, -6.57, 40.91], [-2.97, -6.57, 38.72], [-5.1, -7.24, 38.74], [-5.09, -7.24, 36.57], [-2.97, -6.57, 36.58], [-2.97, -6.57, 34.4], [-5.09, -7.24, 34.41], [-5.11, -7.23, 32.24], [-2.96, -6.58, 32.22], [-2.98, -6.59, 30.11], [-5.09, -7.24, 30.11], [-4.84, -0.58, 40.81], [-4.47, -9.23, 40.91], [-4.47, -9.23, 38.72], [-4.85, -0.58, 38.74], [-4.84, -0.58, 36.57], [-4.47, -9.24, 36.58], [-4.47, -9.23, 34.4], [-4.85, -0.58, 34.41], [-4.85, -0.57, 32.24], [-4.48, -9.23, 32.25], [-4.46, -9.22, 30.19], [-4.85, -0.57, 30.07], [-2.35, -8.57, 40.81], [-7.22, -7.9, 40.91], [-7.21, -7.9, 38.72], [-2.35, -8.57, 38.74], [-2.35, -8.57, 36.57], [-7.21, -7.9, 36.58], [-7.21, -7.9, 34.4], [-2.35, -8.57, 34.41], [-2.32, -8.55, 32.25], [-7.22, -7.9, 32.22], [-7.2, -7.9, 29.93], [-2.33, -8.58, 30.08], [-6.34, -3.24, 40.81], [-4.22, -2.58, 40.91], [-4.22, -2.58, 38.72], [-6.34, -3.25, 38.74], [-6.34, -3.25, 36.57], [-4.22, -2.58, 36.58], [-4.22, -2.58, 34.41], [-6.34, -3.25, 34.42], [-6.34, -3.25, 32.26], [-4.23, -2.58, 32.24], [-4.23, -2.56, 30.08], [-6.4, -3.26, 30.17], [-2.1, -1.91, 40.81], [-6.97, -1.25, 40.91], [-6.96, -1.25, 38.72], [-2.1, -1.91, 38.74], [-2.1, -1.91, 36.57], [-6.96, -1.25, 36.58], [-6.96, -1.24, 34.41], [-2.1, -1.91, 34.41], [-2.11, -1.92, 32.26], [-6.96, -1.24, 32.25], [-6.99, -1.25, 30.2], [-2.11, -1.85, 30.15], [-7.84, -5.91, 40.81], [-5.72, -5.24, 40.91], [-5.72, -5.24, 38.72], [-7.84, -5.91, 38.74], [-7.84, -5.91, 36.57], [-5.72, -5.24, 36.58], [-5.72, -5.24, 34.4], [-7.84, -5.91, 34.4], [-7.83, -5.91, 32.22], [-5.72, -5.25, 32.23], [-5.68, -5.24, 30.08], [-7.83, -5.89, 30.04], [-3.6, -4.58, 40.81], [-1.47, -3.91, 40.91], [-1.47, -3.91, 38.72], [-3.6, -4.58, 38.74], [-3.6, -4.58, 36.57], [-1.47, -3.91, 36.58], [-1.47, -3.91, 34.41], [-3.6, -4.58, 34.41], [-3.59, -4.57, 32.24], [-1.48, -3.92, 32.26], [-1.45, -3.91, 30.1], [-3.61, -4.61, 30.11]], "relaxed_positions_A": [[-3.5, -3.85, 7.09], [-3.49, -8.57, 8.37], [-3.49, -1.28, 8.64], [-3.5, -3.48, 8.61], [-3.49, -6.87, 9.24], [-5.24, -0.8, 9.04], [-5.24, -2.87, 8.91], [-3.5, -5.0, 9.46], [-5.24, -7.27, 10.25], [-5.24, -0.56, 10.68], [-3.5, -2.84, 11.28], [-5.24, -4.88, 11.74], [-5.24, -6.97, 11.91], [-3.49, -1.01, 11.93], [-3.5, -4.33, 11.99], [-3.5, -6.48, 12.1], [-5.24, -8.49, 12.63], [-5.24, -1.49, 13.18], [-3.5, -4.05, 13.63], [-5.24, -6.37, 14.19], [-3.5, -8.41, 14.72], [-5.24, -1.19, 14.82], [-5.24, -4.53, 14.89], [-5.24, -7.88, 14.95], [-3.5, -0.66, 15.05], [-5.24, -2.7, 15.58], [-3.5, -5.02, 16.14], [-5.24, -7.57, 16.6], [-5.24, -0.57, 17.16], [-3.5, -2.61, 17.69], [-3.5, -4.71, 17.78], [-3.5, -8.06, 17.85], [-5.24, -2.09, 17.92], [-5.24, -4.19, 18.01], [-3.5, -6.22, 18.54], [-5.24, -8.54, 19.1], [-5.24, -1.78, 19.56], [-3.5, -4.1, 20.12], [-5.24, -6.14, 20.65], [-5.24, -8.24, 20.75], [-3.5, -2.27, 20.81], [-3.5, -5.61, 20.88], [-3.5, -7.71, 20.98], [-3.5, -0.43, 21.51], [-5.24, -2.75, 22.07], [-3.51, -5.31, 22.53], [-5.24, -7.65, 23.05], [-5.23, -0.36, 23.57], [-5.24, -2.47, 23.71], [-5.27, -5.81, 23.76], [-5.23, -9.17, 23.75], [-3.48, -1.98, 23.93], [-5.29, -3.98, 24.46], [-3.59, -6.41, 24.98], [-5.23, -8.92, 25.46], [-5.26, -1.82, 25.97], [-3.47, -4.03, 26.32], [-3.49, -6.12, 26.61], [-3.47, -9.29, 26.41], [-5.14, -3.38, 26.69], [-5.17, -5.59, 27.2], [-3.44, -7.62, 27.37], [-4.82, -2.91, 28.21], [-6.99, -3.85, 7.09], [-6.99, -8.57, 8.37], [-6.99, -1.28, 8.64], [-6.99, -3.48, 8.61], [-6.99, -6.87, 9.24], [-1.74, -0.8, 9.04], [-1.75, -2.87, 8.91], [-6.99, -5.0, 9.46], [-1.74, -7.27, 10.25], [-1.74, -0.56, 10.68], [-6.99, -2.84, 11.28], [-1.75, -4.88, 11.74], [-1.75, -6.97, 11.91], [-6.98, -1.01, 11.93], [-6.99, -4.33, 11.99], [-6.99, -6.48, 12.1], [-1.75, -8.49, 12.63], [-1.75, -1.49, 13.18], [-6.99, -4.05, 13.63], [-1.75, -6.37, 14.19], [-6.99, -8.41, 14.72], [-1.75, -1.19, 14.82], [-1.75, -4.53, 14.89], [-1.75, -7.88, 14.95], [-6.99, -0.66, 15.05], [-1.75, -2.7, 15.58], [-6.99, -5.02, 16.14], [-1.75, -7.57, 16.6], [-1.75, -0.57, 17.16], [-6.99, -2.61, 17.69], [-6.99, -4.71, 17.78], [-6.99, -8.06, 17.85], [-1.75, -2.09, 17.92], [-1.75, -4.19, 18.01], [-6.99, -6.22, 18.54], [-1.75, -8.54, 19.1], [-1.75, -1.78, 19.56], [-6.99, -4.1, 20.12], [-1.75, -6.14, 20.65], [-1.75, -8.24, 20.75], [-6.99, -2.27, 20.81], [-6.99, -5.61, 20.88], [-6.99, -7.71, 20.98], [-6.99, -0.43, 21.51], [-1.75, -2.75, 22.07], [-7.0, -5.35, 22.53], [-1.73, -7.61, 23.09], [-1.73, -0.37, 23.61], [-1.73, -2.47, 23.7], [-1.83, -5.77, 23.68], [-1.72, -9.15, 23.77], [-6.99, -1.93, 23.9], [-1.64, -4.0, 24.47], [-6.79, -6.44, 25.16], [-1.71, -8.89, 25.46], [-1.69, -1.86, 26.1], [-6.9, -4.04, 26.66], [-6.92, -6.11, 26.76], [-6.96, -9.24, 26.47], [-1.72, -3.5, 26.65], [-1.73, -5.64, 26.86], [-7.01, -7.64, 27.59], [-1.82, -3.38, 28.26], [-5.11, -7.22, 40.86], [-2.98, -6.55, 40.96], [-2.98, -6.55, 38.76], [-5.11, -7.22, 38.78], [-5.11, -7.22, 36.61], [-2.98, -6.55, 36.62], [-2.98, -6.55, 34.45], [-5.11, -7.22, 34.45], [-5.12, -7.22, 32.3], [-2.97, -6.55, 32.28], [-2.99, -6.56, 30.19], [-5.1, -7.21, 30.14], [-4.86, -0.56, 40.86], [-4.48, -9.21, 40.96], [-4.48, -9.21, 38.76], [-4.86, -0.56, 38.78], [-4.86, -0.56, 36.61], [-4.48, -9.21, 36.62], [-4.48, -9.21, 34.45], [-4.86, -0.56, 34.44], [-4.86, -0.56, 32.29], [-4.5, -9.21, 32.29], [-4.48, -9.2, 30.22], [-4.86, -0.55, 30.08], [-2.36, -8.55, 40.86], [-7.23, -7.88, 40.96], [-7.23, -7.88, 38.76], [-2.36, -8.55, 38.78], [-2.36, -8.55, 36.61], [-7.23, -7.88, 36.62], [-7.23, -7.88, 34.44], [-2.36, -8.55, 34.44], [-2.34, -8.53, 32.3], [-7.23, -7.88, 32.27], [-7.22, -7.87, 30.05], [-2.36, -8.55, 30.11], [-6.36, -3.22, 40.86], [-4.23, -2.56, 40.96], [-4.23, -2.56, 38.76], [-6.36, -3.22, 38.78], [-6.36, -3.22, 36.61], [-4.23, -2.56, 36.62], [-4.24, -2.56, 34.45], [-6.36, -3.22, 34.46], [-6.35, -3.22, 32.3], [-4.24, -2.56, 32.3], [-4.25, -2.55, 30.11], [-6.42, -3.23, 30.21], [-2.11, -1.89, 40.86], [-6.98, -1.23, 40.96], [-6.98, -1.23, 38.76], [-2.11, -1.89, 38.78], [-2.11, -1.89, 36.61], [-6.98, -1.23, 36.62], [-6.98, -1.22, 34.46], [-2.11, -1.89, 34.45], [-2.13, -1.9, 32.31], [-6.97, -1.22, 32.29], [-7.0, -1.22, 30.23], [-2.12, -1.82, 30.19], [-7.85, -5.89, 40.86], [-5.73, -5.22, 40.96], [-5.73, -5.22, 38.76], [-7.86, -5.89, 38.78], [-7.85, -5.89, 36.61], [-5.73, -5.22, 36.62], [-5.73, -5.22, 34.46], [-7.86, -5.89, 34.45], [-7.85, -5.89, 32.28], [-5.74, -5.22, 32.28], [-5.72, -5.22, 30.21], [-7.85, -5.87, 30.09], [-3.61, -4.55, 40.86], [-1.49, -3.89, 40.96], [-1.49, -3.89, 38.76], [-3.61, -4.56, 38.78], [-3.61, -4.55, 36.61], [-1.49, -3.89, 36.62], [-1.48, -3.89, 34.45], [-3.62, -4.56, 34.45], [-3.6, -4.54, 32.29], [-1.5, -3.89, 32.31], [-1.47, -3.89, 30.15], [-3.63, -4.59, 30.16]], "largest_force_eV_per_A": 0.034}, "notes_on_the_results": {"known_limit": "Against measurements of liquid metals on crystals with a gap, this method's works of separation did worse than predicting no change. They are those of ideal, clean faces, and can be many times the measured ones, above all on diamond, SiC and nitrides. Our DFT code often warns that a k-mesh, which is shifted off Γ, lacks the crystal's symmetry. For 107 bulk crystals with that warning, the HSE06 gaps were within 0.1 eV of VASP's. Its effect on the slabs is untested. ", "warnings": ["The Fermi level has reached r²SCAN's own conduction band, whose carriers hold it back, so the barriers are less sure. The edges are read just behind the relaxed atoms."]}, "run_times": ["structure search with the learned potential PET-MAD and D3 (210 atoms): 519 s on 16 vCPUs (AMD EPYC).", "r²SCAN+rVV10 potentials and edges of a bulk crystal in our DFT code (9 atoms): 8 s on 16 vCPUs (AMD EPYC).", "HSE06 band edges of a bulk crystal in our DFT code (9 atoms): 9 s on 16 vCPUs (AMD EPYC).", "r²SCAN+rVV10 relaxation of a slab in our DFT code, 3 runs (84 to 210 atoms): 59 to 845 s each on 16 vCPUs (Intel Xeon).", "r²SCAN+rVV10 single point of a slab in our DFT code (210 atoms): 392 s on 60 vCPUs (AMD EPYC).", "r²SCAN+rVV10 single point of a slab in our DFT code, 2 runs (84 to 126 atoms): 110 to 376 s each on 16 vCPUs (Intel Xeon)."]}